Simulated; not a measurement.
{"property": "nucleation of a metal on a surface: a small cluster, flat against heaped", "metal": "Rh", "atoms": 4, "substrate": "α-cristobalite SiO₂(101) with 4.9 single silanols per nm²", "series": ["Rh clusters on α-cristobalite SiO₂(101) with 4.9 single silanols per nm², by the number of atoms", "Clusters of 4 atoms on α-cristobalite SiO₂(101) with 4.9 single silanols per nm², by the metal", "Clusters of 4 Rh atoms, by the substrate"], "slab": "The slab was cut from the bulk crystal, with two sheets of tetrahedra. Its lowest layers are held at the bulk's places, and their cut bonds are capped with H. Its top was annealed with the learned potential PET-MAD-S 1.6, and r²SCAN+rVV10 then chose among several forms. Its cell has 112 atoms.", "method": "Plane-wave PAW DFT, with a dipole correction, a 2×2 k-mesh and 0.03 eV of Gaussian smearing, from which the energies are extrapolated to none. r²SCAN+rVV10 (cutoff 570 eV) chose the structures. PBEsol (510 eV) and rev-vdW-DF2 (510 eV) relaxed those again wherever they give a value, with no wider search. All are on r²SCAN+rVV10's lattice. HSE06+D3(BJ) (510 eV) gives single points on r²SCAN+rVV10's structures. In the DFT code each final energy had a search for lower electronic states with collinear spins, which doesn't try every magnetic order. There is no spin–orbit, zero-point or thermal term, and no vibrations were calculated. The free atom is in each method's lowest state, which needn't be the real atom's.", "search": "The learned potentials PET-MAD-S v1.6.0 and PET-OMat-S v1.0.0 (with D3) and a third one relaxed 470 random, grown and altered starts, and any that split or came within 4.3 Å of its periodic image was dropped. r²SCAN+rVV10 at 450 eV on a 1×1 k-mesh shifted off Γ began to relax 21 of their low structures, and went on with 9, of which 4 had the full settings. A potential also chose some of the relaxations' steps, but every structure here ends on DFT's own forces (at most 0.06 eV/Å, or 0.08 in the other relaxed methods).", "definitions": "A cluster is heaped if an atom sits on top of others, or stands over 1.2 Å above one and clearly further from the slab, so an upright one counts. Any other is called flat, and can be tilted, puckered or even three-dimensional. Either may be a saddle. One under which a bond of the slab has parted counts apart, as reacted. Reactions, alloying and defects weren't searched for. But for their difference, the energies are of the lower of flat and heaped, and a positive binding is a gain.", "known_errors": "This method missed our own marks against measurements. In r²SCAN+rVV10, dimers' binding on metals had a median error of 47% (0.09 eV; always guessing the measured median gives 34%), too strong in 6 of 14, with the right sign in 10 of 11 changes over 0.1 eV. Lone atoms' binding, nearly all on metals, had a median error of 26% (0.53 eV; always guessing the measured median gives 15%), too strong in 21 of 26, with the right sign in 48 of 62 changes over 0.1 eV. Whether the flat cluster of six is the lower gave the observed wetting in 50 of 59 pairs, and wrongly said 'wets' in 9 and 'does not wet' in 0, while guessing that metals alone are wetted gets 50. No nitride, silica or passivated face was among these. A search of twice the effort from another seed, on 25 random pairs of this sort, ended over 0.1 eV lower for 8 of 129 structures and as much higher for 1 (by at most 1.2 eV, or 11% of that one's binding against free atoms). It found 6 forms that the first hadn't, and missed 3. With a denser mesh (and a metal one layer thicker) or a wider sheet, the binding per atom of 12 clusters of four against free atoms moved by at most 0.09 eV (2%). Heaped less flat moved by at most 0.11 eV (10% of its mean size), but for one case whose new search missed the lowest heap, by 2.0 eV.", "doubts": ["Some of these results are doubtful; see the notes after them."], "energies_eV": {"heaped less flat, for the whole cluster (positive if flat is lower)": {"r²SCAN+rVV10": -0.48, "PBEsol": -0.61, "rev-vdW-DF2": -0.56, "HSE06+D3(BJ)": -0.64}, "binding per atom, against lone adatoms": {"r²SCAN+rVV10": 1.52, "PBEsol": 1.71, "rev-vdW-DF2": 1.74, "HSE06+D3(BJ)": 1.25}, "binding of the last atom, against a lone adatom": {"r²SCAN+rVV10": 2.44, "PBEsol": 2.94, "rev-vdW-DF2": 2.79}, "energy per atom over the bulk metal": {"r²SCAN+rVV10": 3.0, "PBEsol": 3.13, "rev-vdW-DF2": 2.94}, "binding per atom, against free atoms": {"r²SCAN+rVV10": 2.79, "PBEsol": 3.55, "rev-vdW-DF2": 3.17, "HSE06+D3(BJ)": 2.23}, "binding against two clusters, of 2 and 2 atoms": {"r²SCAN+rVV10": 3.42, "rev-vdW-DF2": 3.72, "HSE06+D3(BJ)": 2.93}}, "agreement_on_the_sign": {"heaped less flat, for the whole cluster (positive if flat is lower)": "all 4 methods agree", "binding per atom, against lone adatoms": "all 4 methods agree"}, "reacted_over_the_lowest_intact_in_r²SCAN+rVV10_eV": -0.38, "structures_in_r²SCAN+rVV10": {"surface_cell_ang": [[12.86, 0.0], [-2.05, 12.69]], "flat": {"shape": "planar", "raised_atoms": 0, "distances_between_neighbours_ang": [2.3, 2.33, 2.39, 2.39], "each_atom's_nearest_in_the_slab_ang": ["O 2.38", "O 2.35", "O 2.18, Si 2.24", "O 2.40"], "heights_over_the_clean_slab's_highest_atom_but_H_ang": [0.91, 0.93, 1.1, 0.95], "largest_move_of_a_slab_atom_but_H_ang": 0.89, "bader_charge_e": 0.05, "atoms'_Hirshfeld_moments_muB": [1.5, 1.4, 0.1, 0.9], "moment_of_the_cell_muB": 4.0, "highest_filled_and_lowest_empty_level_on_the_mesh_from_the_vacuum_eV": [-4.18, -3.65], "binding_within_the_cluster_lifted_off_and_frozen_eV": 8.92, "binding_of_that_frozen_cluster_to_the_slab_eV": 1.74, "distance_to_its_periodic_image_ang": 9.7, "atoms_from_its_middle_ang": ["Rh 1.61 -0.37 -0.06", "Rh 0.38 1.60 -0.04", "Rh -0.40 -1.64 0.13", "Rh -1.59 0.42 -0.02"], "nearest_slab_atoms_ang": ["O -1.38 -3.13 -1.13", "Si -0.35 -1.93 -2.09", "O 1.57 3.25 -1.22", "O 1.09 -0.97 -2.30", "O -3.85 0.54 -0.85", "H -1.08 -4.05 -1.11", "H -4.21 -0.36 -0.82", "H 2.49 3.37 -0.93", "O -1.54 -1.02 -2.77", "Si 1.38 2.72 -2.78", "O -2.68 2.31 -2.29", "H -3.12 -2.85 -0.97", "O -0.17 2.48 -3.10", "H 4.88 -0.27 -0.55", "Si 2.04 -0.21 -3.34", "Si -3.89 1.25 -2.35"]}, "heaped": {"shape": "three-dimensional", "raised_atoms": 1, "distances_between_neighbours_ang": [2.37, 2.43, 2.43, 2.44, 2.45, 2.45], "each_atom's_nearest_in_the_slab_ang": ["H 2.20", "H 2.29", "O 2.39, O 2.46", "O 2.36, H 2.45, O 2.64, H 2.70"], "heights_over_the_clean_slab's_highest_atom_but_H_ang": [2.07, 2.42, 0.59, 0.46], "largest_move_of_a_slab_atom_but_H_ang": 0.56, "bader_charge_e": 0.13, "atoms'_Hirshfeld_moments_muB": [-0.1, 0.0, -0.1, 0.2], "moment_of_the_cell_muB": 0.0, "highest_filled_and_lowest_empty_level_on_the_mesh_from_the_vacuum_eV": [-4.29, -3.26], "binding_within_the_cluster_lifted_off_and_frozen_eV": 9.15, "binding_of_that_frozen_cluster_to_the_slab_eV": 2.0, "distance_to_its_periodic_image_ang": 10.5, "atoms_from_its_middle_ang": ["Rh 0.26 1.28 0.69", "Rh -0.13 -1.04 1.03", "Rh -1.27 0.11 -0.80", "Rh 1.14 -0.35 -0.93"], "nearest_slab_atoms_ang": ["H 1.39 2.09 -1.02", "H -0.16 -2.68 -0.57", "O 1.40 -1.89 -2.69", "O -3.57 -0.30 -1.27", "O -2.26 1.28 -2.72", "O 2.41 0.47 -3.09", "H -3.87 -1.21 -1.15", "Si -3.58 0.34 -2.79", "Si 2.35 -1.04 -3.69", "O -1.21 -1.95 -3.20", "O 1.67 2.70 -1.78", "Si 1.63 1.91 -3.19", "Si 0.05 -2.83 -2.70", "O -0.23 -3.42 -1.23"]}, "reacted": {"shape": "three-dimensional", "distances_between_neighbours_ang": [2.26, 2.37, 2.4, 2.42, 2.62, 2.9], "each_atom's_nearest_in_the_slab_ang": ["H 1.54, O 2.21", "H 2.92", "O 2.19", "O 1.95"], "heights_over_the_clean_slab's_highest_atom_but_H_ang": [1.51, 3.32, 1.48, 1.58], "slab_bonds_parted": {"H–O": 1}, "largest_move_of_a_slab_atom_but_H_ang": 0.58, "bader_charge_e": 0.68, "atoms'_Hirshfeld_moments_muB": [0.0, 1.2, 0.9, -0.1], "moment_of_the_cell_muB": 2.0, "highest_filled_and_lowest_empty_level_on_the_mesh_from_the_vacuum_eV": [-4.19, -3.66], "distance_to_its_periodic_image_ang": 10.5, "atoms_from_its_middle_ang": ["Rh 0.85 -1.30 -0.46", "Rh -0.42 -0.31 1.35", "Rh -1.39 0.55 -0.49", "Rh 0.96 1.06 -0.40"], "nearest_slab_atoms_ang": ["H 2.04 -1.61 0.46", "O 1.90 2.15 -1.72", "O -2.09 1.57 -2.30", "O 2.12 -1.85 -2.19", "H 3.03 -1.66 -1.93", "H -2.09 2.54 -2.19", "Si 1.95 2.66 -3.21"]}}, "states_in_HSE06+D3(BJ)": {"flat": {"moment_of_the_cell_muB": 4.0, "highest_filled_and_lowest_empty_level_on_the_mesh_from_the_vacuum_eV": [-4.74, -2.91]}, "heaped": {"moment_of_the_cell_muB": 0.0, "highest_filled_and_lowest_empty_level_on_the_mesh_from_the_vacuum_eV": [-4.89, -2.7]}, "clean slab": {"band_edges_from_the_vacuum_on_a_2x2_mesh_through_Gamma_eV": [-9.17, -1.4]}, "D3's_part_of_heaped_less_flat_which_can_jump_with_coordination_eV": 0.15}, "lone_adatom": {"binding_against_the_free_atom_eV": {"r²SCAN+rVV10": 1.27, "PBEsol": 1.84, "rev-vdW-DF2": 1.43, "HSE06+D3(BJ)": 0.99}, "in_r²SCAN+rVV10": {"each_atom's_nearest_in_the_slab_ang": ["H 1.94, O 2.20, O 2.29, O 2.39"], "heights_over_the_clean_slab's_highest_atom_but_H_ang": [0.27], "largest_move_of_a_slab_atom_but_H_ang": 0.42, "bader_charge_e": 0.1, "atoms'_Hirshfeld_moments_muB": [1.0], "moment_of_the_cell_muB": 1.0, "highest_filled_and_lowest_empty_level_on_the_mesh_from_the_vacuum_eV": [-3.92, -2.16]}}, "free_atom's_unpaired_electrons": {"r²SCAN+rVV10": 3.0, "PBEsol": 3.0, "rev-vdW-DF2": 3.0, "HSE06+D3(BJ)": 3.0}, "bulk_metal_cohesive_energy_eV": {"r²SCAN+rVV10": 5.79, "PBEsol": 6.67, "rev-vdW-DF2": 6.11}, "clean_slab_in_r²SCAN+rVV10": {"band_edges_from_the_vacuum_on_a_2x2_mesh_through_Gamma_eV": [-8.31, -1.59]}, "other_runs": "Those of the lone adatom, the clean slab and the other references are in this pair's record of two atoms, and each smaller cluster's in its own.", "notes_on_the_results": {"doubts": ["Under the lone adatom, a slab atom over 4.5 Å away moved by 1.4 Å, so its energy may include a change of the surface itself.", "Under the flat cluster of 3, a slab atom over 4.5 Å away moved by 1.4 Å, so its energy may include a change of the surface itself.", "Under the heaped cluster, a slab atom over 4.5 Å away moved by 0.4 Å, so its energy may include a change of the surface itself.", "The lone adatom is only metastable. A separate search found one that stretches or opens a bond of the surface, and is more strongly bound by 0.80 eV in PBEsol (30% of its binding), 0.88 eV in rev-vdW-DF2 (38% of its binding) and 0.94 eV in r²SCAN+rVV10 (42% of its binding).", "With 2, 3 and 4 Rh a reacted structure lies lower in r²SCAN+rVV10, so the intact ones that the energies use are only metastable."]}, "run_times": ["relaxations with a learned potential, and not DFT, 5 runs (116 atoms): 1 to 38 s each on one shared H100.", "search for a cluster's structures on the learned potential PET-MAD-S v1.6.0 (116 atoms): 1,661 s on 8 vCPUs (AMD EPYC).", "search for a cluster's structures on the learned potential PET-OMat-S v1.0.0 (116 atoms): 1,510 s on 8 vCPUs (AMD EPYC).", "r²SCAN+rVV10 points of a first look at a cluster, in the DFT code, 12 runs (116 atoms): 186 to 997 s each on 8 vCPUs (AMD EPYC, Intel Xeon).", "r²SCAN+rVV10 points of a first look at a cluster (first steps chosen on PET-MAD-S v1.6.0, corrected to them), in the DFT code, 7 runs (116 atoms): 218 to 638 s each on 8 vCPUs (AMD EPYC, Intel Xeon).", "r²SCAN+rVV10 points of a first look at a cluster (first steps chosen on PET-OMat-S v1.0.0, corrected to them), in the DFT code, 2 runs (116 atoms): 339 to 821 s each on 8 vCPUs (AMD EPYC, Intel Xeon).", "r²SCAN+rVV10 points that relax a cluster, in the DFT code, 8 runs (116 atoms): 150 to 725 s each on 8 vCPUs (AMD EPYC, Intel Xeon).", "r²SCAN+rVV10 points that relax a cluster (first steps chosen on PET-OMat-S v1.0.0, corrected to them), in the DFT code (116 atoms): 215 s on 8 vCPUs (AMD EPYC).", "r²SCAN+rVV10 points that relax a cluster, with the search for lower states, in the DFT code, 4 runs (116 atoms): 530 to 1,278 s each on 16 vCPUs (AMD EPYC).", "PBEsol points that relax a cluster, with the search for lower states, in the DFT code, 2 runs (116 atoms): 245 to 371 s each on 16 vCPUs (AMD EPYC).", "rev-vdW-DF2 points that relax a cluster, with the search for lower states, in the DFT code, 2 runs (116 atoms): 210 to 547 s each on 16 vCPUs (AMD EPYC).", "HSE06+D3(BJ) single point of a cluster on its slab, with the search for lower states, in the DFT code, 2 runs (116 atoms): 182 to 206 s each on one H200.", "r²SCAN+rVV10 single points of a cluster lifted off its slab, with the search for lower states, in the DFT code, 2 runs (4 atoms): 409 to 477 s each on 8 vCPUs (AMD EPYC, Intel Xeon)."]}